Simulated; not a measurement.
{"formula": "Rb3GdSb2O6", "space_group": "P-3m1", "property": "effective masses", "method": {"name": "r²SCAN without spin–orbit coupling or phonons, as the bare bands' conductivity masses, averaged over each edge's carriers at 300 K", "program": "The DFT code and BoltzTraP2 26.3.1", "known_error": "We have no test on magnets, whose masses depend strongly on the functional."}, "notes": ["A carrier's mass is the harmonic mean over directions.", "The distance to the next band is the least at one k-point, among the states within 0.1 eV of the edge.", "A density-of-states mass is that of one band with both spins which would hold as many carriers.", "The moments are held in their order, which a real crystal may have lost at 300 K. Another order, even of nearly the same energy, can halve or double a heavy mass.", "The remaining notes are on the crystal's structure and ground state.", "The gap in r²SCAN is typically 20 to 30% too narrow, by our tests.", "r²SCAN can choose the wrong magnetic order, or give one to a crystal that really has none."], "caution": "The crystal's structure or ground state is in some doubt; see the notes after the results.", "values": {"electron_mass_mₑ": 0.96, "electron_masses_by_direction_mₑ": {"in the ab plane": 0.81, "along c": 1.5}, "electron_density_of_states_mass_mₑ": 1.1, "effective_density_of_conduction_states_at_300_K_per_cm3": 3e+19, "conduction_bottom_at": "K", "distance_to_the_next_conduction_band_of_its_spin_eV": 0.85, "distance_to_the_conduction_bottom_of_the_other_spin_eV": 0.03, "hole_mass_mₑ": 1.1, "hole_masses_by_direction_mₑ": {"in the ab plane": 0.95, "along c": 1.5}, "hole_density_of_states_mass_mₑ": 0.66, "effective_density_of_valence_states_at_300_K_per_cm3": 1.3e+19, "valence_top_at": "Γ", "distance_to_the_next_valence_band_of_its_spin_eV": 0.77, "distance_to_the_valence_top_of_the_other_spin_eV": 0.19}, "structure": {"cell": {"a": 6.168, "c": 7.47}, "sites": [["Rb", "1a", 0, 0, 0], ["Rb", "2d", "1/3", "2/3", 0.3442], ["Gd", "1b", 0, 0, 0.5], ["Sb", "2d", "1/3", "2/3", 0.8067], ["O", "6i", 0.1741, 0.8259, 0.6828]], "relaxed_in": "r²SCAN", "starting_structure": "a guess, made by putting other elements into another crystal's structure, and relaxing or resizing it with learned potentials"}, "ground_state": {"method": "r²SCAN", "program": "dft", "energy_above_hull_meV_per_atom": 0, "magnetic_order": "ferromagnetic", "kind_of_order_is_decided_in_this_method": false}, "notes_on_the_results": {"notes": ["The remaining notes are on the crystal's structure and ground state.", "The magnetic order is undecided, since the lowest states are too close to rank with confidence.", "The gap depends on the order: in r²SCAN and on the same k-points, another state, with opposed spins and no net moment, has a gap that is 0.10 eV wider."]}, "run_times": {"this_property": ["r²SCAN single point with band energies, 5 runs (12 atoms, 144 k-points, spin-polarised): from 11 s (bands at 38 k-points) to 22 s (bands at 232 k-points) on 16 vCPUs, summing to 92 s.", "BoltzTraP2, band interpolation and Boltzmann transport (12 atoms, 6 bands, 487 irreducible k-points): 5 s on 4 vCPUs (Intel Xeon).", "Together these used 25 vCPU-minutes."]}}